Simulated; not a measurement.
{"material": "Fm-3m SrS(100) on P-62m SrAs(10-10)", "family": "junctions of semiconductors and insulators", "design": {"substrate": "SrAs", "film": "SrS", "fit": 1}, "method": "One abrupt interface between two stoichiometric slabs in vacuum, at 0 K, with the film strained to the substrate. Indices are on the axes of each space group's standard setting. Each crystal was relaxed beforehand in r²SCAN+rVV10 in VASP. The learned potential PET-MAD ranked its faces and endings, and with D3 chose the arrangement, and but for magnetic metals and some other magnets set the film's thinning and inner displacements and each slab's far face, which DFT holds as they are. r²SCAN+rVV10 in our DFT code (PAW, 480 eV, dipole correction) relaxed up to 6 Å on each side of the interface, and the same atoms of each slab alone, for up to three pairs of endings. The values are those of the pair with the highest work of separation less the cost of its two cuts, which is the potential's less what the bare slabs gain in DFT. Band edges are those of the unstrained bulk crystals in HSE06, plus any spin–orbit shift from r²SCAN in VASP, lined up by the atoms' potentials in each slab's middle, and followed to the interface along any field there.", "check_against_measurements": {"summary": "The valence offsets were compared with published measurements on 103 pairs, whatever face was measured, and the conduction offsets on 40, many of them derived from measured gaps. They were 0.91 and 0.93 eV off (root mean square). Half of the valence offsets were within 0.38 eV, but 19 missed by over 1 eV, and the worst by 3.9 eV. Sorted afterwards, those with a face that is said to be made neutral by a partly filled plane, or with a warning of a field, did no better than predicting no change, and those with a gap of over 6 eV were about 1.2 eV off. The work and the dipole are unchecked. About a fifth of the library was added after this comparison: most of its magnets, ordered alloys and semimetals, every crystal of over 24 atoms, and those with Pr, Nd or a noble gas.", "properties": {"valence offset": {"bar": "missed, with a mean error in a change of 0.92 eV, against a bar of 0.35 and 1.76 for predicting no change", "least_change_taken_as_resolved": "0.95 eV"}, "conduction offset": {"bar": "missed, with a mean error in a change of 0.70 eV, against a bar of 0.35 and 1.42 for predicting no change", "least_change_taken_as_resolved": "0.95 eV"}}}, "known_limit": "Our DFT code often warns that a k-mesh, which is shifted off Γ, lacks the crystal's symmetry. For 107 bulk crystals with that warning, the HSE06 gaps were within 0.1 eV of VASP's. Its effect on the slabs is untested.", "warnings": ["Nothing tests how far the two crystals would react in time, or whether this interface could be grown. Other faces, endings or oxygen contents can give very different values."], "substrate": {"formula": "SrAs", "space_group": "P-62m", "lattice_lengths_A": [8.263, 8.263, 6.242], "face": "(10-10)", "cells_in_the_ending": 1, "outer_planes_before_relaxing": "SrAs₂, Sr at 0.3 Å, Sr₂As₂ at 2.5 Å", "on_the_relaxed_bare_face": "each element's outermost atom lies at a depth of 0.0 Å for Sr and 0.0 Å for As", "hse06_gap_eV": 0.57, "r2scan_rvv10_gap_without_spin_orbit_coupling_eV": 0.3, "spin_orbit_coupling_included": true, "bare_ionisation_energy_eV": 3.37, "bare_electron_affinity_eV": 2.8}, "film": {"formula": "SrS", "space_group": "Fm-3m", "lattice_lengths_A": [6.025, 6.025, 6.025], "face": "(100)", "cells_in_the_ending": 1, "outer_planes_before_relaxing": "SrS, SrS at 3.0 Å", "on_the_relaxed_bare_face": "each element's outermost atom lies at a depth of 0.0 Å for S and 0.0 Å for Sr", "note": "The lattice lengths are the unstrained crystal's, and the bare levels the strained film's.", "hse06_gap_eV": 3.42, "r2scan_rvv10_gap_without_spin_orbit_coupling_eV": 2.86, "spin_orbit_coupling_included": true, "bare_ionisation_energy_eV": 4.98, "bare_electron_affinity_eV": 1.56}, "fit": "6 cells of SrS(100) on 2 of SrAs(10-10), with [011] along [1-210], in 103.2 Å² and 168 atoms; the film is strained by −2.3% and −3.0% in the plane and +1.1% along its normal", "values": {"valence_offset_eV": -1.85, "conduction_offset_eV": 1.0, "work_of_separation_J_per_m2": 0.71, "shortest_distance_across_A": 3.06, "interface_dipole_eV": -0.24, "alignment": "straddling (type I), with the lower conduction edge in SrAs and the higher valence edge in SrAs"}, "standard_errors": {}, "definitions": {"valence_offset_eV": "The film's valence edge less the substrate's.", "conduction_offset_eV": "The film's conduction edge less the substrate's.", "work_of_separation_J_per_m2": "The energy to part the interface into two relaxed slabs, with the film still strained.", "shortest_distance_across_A": "The shortest distance between an atom of the substrate and one of the film.", "interface_dipole_eV": "How far joining raises the film's levels against the substrate's, from where a common vacuum level puts them."}, "search": ["the learned potential PET-MAD, with D3's dispersion, relaxed 32 placings, and has a work of separation of 0.73 J/m² for this one", "SrAs ends, before relaxing and in one cell of its face, in SrAs₂, Sr at 0.3 Å, Sr₂As₂ at 2.5 Å", "SrS ends, before relaxing and in one cell of its face, in SrS, SrS at 3.0 Å"], "other_endings": [], "bonding": "shortest distance across 3.06 Å (Sr–As, the film's atom first); contacts within 1.17 times their covalent radii and 0.7 Å of both atoms' shortest: Sr–As 3.9 per nm² at 3.06–3.49 Å, S–Sr 3.9 per nm² at 3.07–3.36 Å, Sr–Sr 2.9 per nm² at 3.77–3.90 Å", "structure": {"cell_A": [[0.0, 8.263, 0.0], [-12.484, 0.0, 0.0], [0.0, 0.0, 57.6]], "symbols": "Sr As As Sr Sr Sr As As Sr As As Sr Sr As As Sr Sr Sr As As Sr As As Sr Sr As As Sr Sr Sr As As Sr As As Sr Sr As As Sr Sr Sr As As Sr As As Sr Sr As As Sr Sr Sr As As Sr As As Sr Sr As As Sr Sr Sr As As Sr As As Sr Sr As As Sr Sr Sr As As Sr As As Sr Sr As As Sr Sr Sr As As Sr As As Sr Sr S Sr S Sr S Sr S Sr S Sr S Sr S Sr S Sr S Sr S Sr S Sr S Sr S Sr S Sr S Sr S Sr S Sr S Sr S Sr S Sr S Sr S Sr S Sr S Sr S Sr S Sr S Sr S Sr S Sr S Sr S Sr S Sr S Sr S Sr S Sr S", "substrate_atoms": 96, "positions_from_the_learned_potential_A": [[-3.12, 2.33, 6.55], [-1.25, 0.03, 6.64], [-5.0, 0.03, 6.65], [-6.24, 5.6, 6.78], [-6.25, 1.59, 8.99], [-3.12, 7.09, 8.93], [-1.86, 4.14, 8.84], [-4.38, 4.14, 8.84], [-6.24, 5.41, 11.15], [-1.28, 0.0, 11.31], [-4.97, 0.0, 11.31], [-3.12, 2.66, 11.47], [-3.12, 6.8, 13.54], [-1.28, 4.13, 13.7], [-4.97, 4.13, 13.7], [-6.24, 1.28, 13.86], [-6.24, 5.7, 16.08], [-3.12, 2.93, 16.08], [-1.88, 0.0, 16.08], [-4.37, 0.0, 16.08], [-6.24, 1.28, 18.3], [-1.28, 4.13, 18.47], [-4.97, 4.13, 18.47], [-3.12, 6.8, 18.62], [-3.12, 2.66, 20.7], [-1.28, 8.26, 20.85], [-4.97, 8.26, 20.85], [-6.24, 5.41, 21.02], [-6.24, 1.57, 23.24], [-3.12, 7.06, 23.24], [-1.88, 4.13, 23.24], [-4.37, 4.13, 23.24], [-6.24, 5.41, 25.46], [-1.28, 0.0, 25.62], [-4.97, 0.0, 25.62], [-3.12, 2.66, 25.78], [-3.12, 6.8, 27.85], [-1.28, 4.13, 28.01], [-4.97, 4.13, 28.01], [-6.24, 1.28, 28.17], [-6.24, 5.74, 30.28], [-3.11, 2.91, 30.3], [-1.87, 0.0, 30.48], [-4.37, 8.26, 30.45], [-6.11, 1.4, 32.68], [-1.33, 4.16, 32.58], [-4.92, 4.09, 32.49], [-3.25, 6.5, 32.83], [-9.36, 2.33, 6.55], [-7.5, 0.03, 6.64], [-11.24, 0.03, 6.65], [-12.48, 5.6, 6.78], [-0.0, 1.59, 8.99], [-9.36, 7.09, 8.93], [-8.11, 4.14, 8.84], [-10.62, 4.14, 8.84], [0.0, 5.41, 11.15], [-7.52, 0.0, 11.31], [-11.21, 0.0, 11.31], [-9.36, 2.66, 11.47], [-9.36, 6.8, 13.54], [-7.52, 4.13, 13.7], [-11.21, 4.13, 13.7], [0.0, 1.28, 13.86], [0.0, 5.7, 16.08], [-9.36, 2.93, 16.08], [-8.12, 0.0, 16.08], [-10.61, 0.0, 16.08], [0.0, 1.28, 18.3], [-7.52, 4.13, 18.47], [-11.21, 4.13, 18.47], [-9.36, 6.8, 18.62], [-9.36, 2.66, 20.7], [-7.52, 8.26, 20.85], [-11.21, 8.26, 20.85], [0.0, 5.41, 21.02], [0.0, 1.57, 23.24], [-9.36, 7.06, 23.24], [-8.12, 4.13, 23.24], [-10.61, 4.13, 23.24], [0.0, 5.41, 25.46], [-7.52, 0.0, 25.62], [-11.21, 0.0, 25.62], [-9.36, 2.66, 25.78], [-9.36, 6.8, 27.85], [-7.52, 4.13, 28.01], [-11.21, 4.13, 28.01], [0.0, 1.28, 28.17], [-0.01, 5.74, 30.34], [-9.37, 2.91, 30.39], [-8.1, 0.0, 30.49], [-10.61, 0.0, 30.51], [-0.08, 1.44, 32.68], [-7.42, 4.08, 32.55], [-11.3, 4.17, 32.63], [-9.28, 6.43, 32.82], [-0.49, 1.85, 51.0], [-10.9, 8.05, 51.05], [-2.58, 8.05, 48.03], [-0.49, 1.85, 48.02], [-0.5, 1.85, 44.99], [-2.58, 8.04, 44.99], [-2.58, 8.04, 41.94], [-0.5, 1.85, 41.94], [-0.49, 1.89, 38.92], [-2.59, 8.07, 39.01], [-2.56, 8.09, 36.19], [-0.48, 1.77, 35.74], [-8.82, 1.85, 51.0], [-6.73, 8.05, 51.05], [-10.9, 8.05, 48.03], [-8.82, 1.85, 48.02], [-8.82, 1.85, 44.99], [-10.9, 8.04, 44.99], [-10.9, 8.04, 41.94], [-8.82, 1.85, 41.94], [-8.81, 1.89, 38.88], [-10.9, 8.05, 38.99], [-10.92, 8.05, 36.16], [-8.79, 1.78, 35.82], [-4.65, 1.85, 51.0], [-2.57, 8.05, 51.05], [-6.74, 8.05, 48.03], [-4.66, 1.85, 48.02], [-4.66, 1.85, 44.99], [-6.74, 8.04, 44.99], [-6.74, 8.04, 41.94], [-4.66, 1.85, 41.94], [-4.68, 1.89, 38.89], [-6.73, 8.04, 38.98], [-6.75, 8.02, 36.15], [-4.71, 1.73, 35.66], [-0.49, 5.98, 51.0], [-10.9, 3.92, 51.05], [-2.58, 3.92, 48.03], [-0.49, 5.98, 48.02], [-0.5, 5.98, 44.99], [-2.58, 3.91, 44.99], [-2.58, 3.91, 41.94], [-0.5, 5.98, 41.94], [-0.51, 5.94, 38.91], [-2.59, 3.89, 38.81], [-2.58, 3.88, 35.5], [-0.54, 6.07, 35.92], [-8.82, 5.98, 51.0], [-6.73, 3.92, 51.05], [-10.9, 3.92, 48.03], [-8.82, 5.98, 48.02], [-8.82, 5.98, 44.99], [-10.9, 3.91, 44.99], [-10.9, 3.91, 41.94], [-8.82, 5.98, 41.94], [-8.82, 5.95, 38.92], [-10.9, 3.91, 38.86], [-10.93, 3.93, 35.7], [-8.85, 6.06, 35.81], [-4.65, 5.98, 51.0], [-2.57, 3.92, 51.05], [-6.74, 3.92, 48.03], [-4.66, 5.98, 48.02], [-4.66, 5.98, 44.99], [-6.74, 3.91, 44.99], [-6.74, 3.91, 41.94], [-4.66, 5.98, 41.94], [-4.64, 5.94, 38.88], [-6.73, 3.93, 38.81], [-6.7, 3.98, 35.55], [-4.58, 6.11, 35.77]], "relaxed_positions_A": [[-3.12, 2.33, 6.55], [-1.25, 0.03, 6.64], [-5.0, 0.03, 6.65], [-6.24, 5.6, 6.78], [-6.25, 1.59, 8.99], [-3.12, 7.09, 8.93], [-1.86, 4.14, 8.84], [-4.38, 4.14, 8.84], [-6.24, 5.41, 11.15], [-1.28, 0.0, 11.31], [-4.97, 0.0, 11.31], [-3.12, 2.66, 11.47], [-3.12, 6.8, 13.54], [-1.28, 4.13, 13.7], [-4.97, 4.13, 13.7], [-6.24, 1.28, 13.86], [-6.24, 5.7, 16.08], [-3.12, 2.93, 16.08], [-1.88, 0.0, 16.08], [-4.37, 0.0, 16.08], [-6.24, 1.28, 18.3], [-1.28, 4.13, 18.47], [-4.97, 4.13, 18.47], [-3.12, 6.8, 18.62], [-3.12, 2.66, 20.7], [-1.28, 8.26, 20.85], [-4.97, 8.26, 20.85], [-6.24, 5.41, 21.02], [-6.24, 1.57, 23.24], [-3.12, 7.06, 23.24], [-1.88, 4.13, 23.24], [-4.37, 4.13, 23.24], [-6.24, 5.41, 25.46], [-1.28, 0.0, 25.62], [-4.97, 0.0, 25.62], [-3.12, 2.66, 25.78], [-3.12, 6.8, 27.85], [-1.28, 4.13, 28.01], [-4.97, 4.13, 28.01], [-6.24, 1.28, 28.17], [-6.23, 5.72, 30.29], [-3.11, 2.92, 30.32], [-1.87, 0.0, 30.49], [-4.38, 8.26, 30.44], [-6.11, 1.41, 32.65], [-1.33, 4.16, 32.6], [-4.91, 4.09, 32.55], [-3.24, 6.52, 32.82], [-9.36, 2.33, 6.55], [-7.5, 0.03, 6.64], [-11.24, 0.03, 6.65], [-12.48, 5.6, 6.78], [-0.0, 1.59, 8.99], [-9.36, 7.09, 8.93], [-8.11, 4.14, 8.84], [-10.62, 4.14, 8.84], [0.0, 5.41, 11.15], [-7.52, 0.0, 11.31], [-11.21, 0.0, 11.31], [-9.36, 2.66, 11.47], [-9.36, 6.8, 13.54], [-7.52, 4.13, 13.7], [-11.21, 4.13, 13.7], [0.0, 1.28, 13.86], [0.0, 5.7, 16.08], [-9.36, 2.93, 16.08], [-8.12, 0.0, 16.08], [-10.61, 0.0, 16.08], [0.0, 1.28, 18.3], [-7.52, 4.13, 18.47], [-11.21, 4.13, 18.47], [-9.36, 6.8, 18.62], [-9.36, 2.66, 20.7], [-7.52, 8.26, 20.85], [-11.21, 8.26, 20.85], [0.0, 5.41, 21.02], [0.0, 1.57, 23.24], [-9.36, 7.06, 23.24], [-8.12, 4.13, 23.24], [-10.61, 4.13, 23.24], [0.0, 5.41, 25.46], [-7.52, 0.0, 25.62], [-11.21, 0.0, 25.62], [-9.36, 2.66, 25.78], [-9.36, 6.8, 27.85], [-7.52, 4.13, 28.01], [-11.21, 4.13, 28.01], [0.0, 1.28, 28.17], [-0.01, 5.73, 30.33], [-9.37, 2.92, 30.41], [-8.09, 0.0, 30.5], [-10.61, 0.0, 30.52], [-0.08, 1.45, 32.67], [-7.43, 4.11, 32.59], [-11.29, 4.17, 32.65], [-9.28, 6.45, 32.83], [-0.49, 1.86, 51.0], [-10.9, 8.06, 51.05], [-2.58, 8.06, 48.03], [-0.5, 1.86, 48.01], [-0.5, 1.86, 44.99], [-2.58, 8.05, 44.99], [-2.58, 8.05, 41.94], [-0.5, 1.86, 41.94], [-0.5, 1.89, 38.9], [-2.59, 8.07, 39.01], [-2.56, 8.09, 36.18], [-0.48, 1.77, 35.76], [-8.82, 1.86, 51.0], [-6.74, 8.06, 51.05], [-10.9, 8.06, 48.03], [-8.82, 1.86, 48.01], [-8.82, 1.86, 44.99], [-10.9, 8.05, 44.99], [-10.9, 8.05, 41.94], [-8.82, 1.86, 41.94], [-8.81, 1.89, 38.87], [-10.9, 8.06, 38.99], [-10.92, 8.05, 36.13], [-8.8, 1.78, 35.84], [-4.66, 1.86, 51.0], [-2.58, 8.06, 51.05], [-6.74, 8.06, 48.03], [-4.66, 1.86, 48.01], [-4.66, 1.86, 44.99], [-6.74, 8.05, 44.99], [-6.74, 8.05, 41.94], [-4.66, 1.86, 41.94], [-4.68, 1.89, 38.87], [-6.74, 8.04, 38.98], [-6.76, 8.02, 36.12], [-4.71, 1.73, 35.69], [-0.49, 5.99, 51.0], [-10.9, 3.93, 51.05], [-2.58, 3.92, 48.03], [-0.5, 5.99, 48.01], [-0.5, 5.99, 44.99], [-2.58, 3.92, 44.99], [-2.58, 3.92, 41.94], [-0.5, 5.99, 41.94], [-0.51, 5.95, 38.9], [-2.59, 3.89, 38.84], [-2.6, 3.88, 35.49], [-0.54, 6.06, 35.95], [-8.82, 5.99, 51.0], [-6.74, 3.93, 51.05], [-10.9, 3.92, 48.03], [-8.82, 5.99, 48.01], [-8.82, 5.99, 44.99], [-10.9, 3.92, 44.99], [-10.9, 3.92, 41.94], [-8.82, 5.99, 41.94], [-8.83, 5.96, 38.91], [-10.9, 3.92, 38.88], [-10.93, 3.93, 35.71], [-8.85, 6.06, 35.84], [-4.66, 5.99, 51.0], [-2.58, 3.93, 51.05], [-6.74, 3.92, 48.03], [-4.66, 5.99, 48.01], [-4.66, 5.99, 44.99], [-6.74, 3.92, 44.99], [-6.74, 3.92, 41.94], [-4.66, 5.99, 41.94], [-4.64, 5.95, 38.88], [-6.74, 3.94, 38.84], [-6.69, 3.98, 35.56], [-4.58, 6.11, 35.8]], "largest_force_eV_per_A": 0.07}, "run_times": ["structure search with the learned potential PET-MAD and D3 (168 atoms): 196 s on 16 vCPUs (AMD EPYC).", "r²SCAN+rVV10 potentials and edges of a bulk crystal in our DFT code, 2 runs (2 to 12 atoms): 4 to 8 s each on 16 vCPUs (AMD EPYC).", "HSE06 band edges of a bulk crystal in our DFT code, 2 runs (2 to 12 atoms): 4 to 22 s each on 16 vCPUs (AMD EPYC).", "r²SCAN+rVV10 relaxation of a slab in our DFT code, 3 runs (72 to 168 atoms): 47 to 403 s each on 16 vCPUs (AMD EPYC, Intel Xeon).", "r²SCAN+rVV10 single point of a slab in our DFT code, 3 runs (72 to 168 atoms): 60 to 395 s each on 16 vCPUs (AMD EPYC)."]}